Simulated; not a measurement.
{"material": "P4mm PbTiO₃(100) on P2₁/c ZnAs₂(100)", "family": "junctions of semiconductors and insulators", "design": {"substrate": "ZnAs2", "film": "PbTiO3", "fit": 1}, "method": "One abrupt interface between two stoichiometric slabs in vacuum, at 0 K, with the film strained to the substrate. Indices are on the axes of each space group's standard setting. Each crystal was relaxed beforehand in r²SCAN+rVV10 in VASP. The learned potential PET-MAD ranked its faces and endings, and with D3 chose the arrangement, and but for magnetic metals and some other magnets set the film's thinning and inner displacements and each slab's far face, which DFT holds as they are. r²SCAN+rVV10 in our DFT code (PAW, 480 eV, dipole correction) relaxed up to 6 Å on each side of the interface, and the same atoms of each slab alone, for up to three pairs of endings. The values are those of the pair with the highest work of separation less the cost of its two cuts, which is the potential's less what the bare slabs gain in DFT. Band edges are those of the unstrained bulk crystals in HSE06, plus any spin–orbit shift from r²SCAN in VASP, lined up by the atoms' potentials in each slab's middle, and followed to the interface along any field there.", "check_against_measurements": {"summary": "The valence offsets were compared with published measurements on 103 pairs, whatever face was measured, and the conduction offsets on 40, many of them derived from measured gaps. They were 0.91 and 0.93 eV off (root mean square). Half of the valence offsets were within 0.38 eV, but 19 missed by over 1 eV, and the worst by 3.9 eV. Sorted afterwards, those with a face that is said to be made neutral by a partly filled plane, or with a warning of a field, did no better than predicting no change, and those with a gap of over 6 eV were about 1.2 eV off. The work and the dipole are unchecked. About a fifth of the library was added after this comparison: most of its magnets, ordered alloys and semimetals, every crystal of over 24 atoms, and those with Pr, Nd or a noble gas.", "properties": {"valence offset": {"bar": "missed, with a mean error in a change of 0.92 eV, against a bar of 0.35 and 1.76 for predicting no change", "least_change_taken_as_resolved": "0.95 eV"}, "conduction offset": {"bar": "missed, with a mean error in a change of 0.70 eV, against a bar of 0.35 and 1.42 for predicting no change", "least_change_taken_as_resolved": "0.95 eV"}}}, "warnings": ["Nothing tests how far the two crystals would react in time, or whether this interface could be grown. Other faces, endings or oxygen contents can give very different values."], "substrate": {"formula": "ZnAs2", "space_group": "P2_1/c", "lattice_lengths_A": [9.262, 7.651, 7.978], "face": "(100)", "cells_in_the_ending": 1, "outer_planes_before_relaxing": "Zn₂As₂, As₄ at 1.3 Å, Zn₂As₂ at 2.8 Å", "on_the_relaxed_bare_face": "each element's outermost atom lies at a depth of 0.0 Å for As and 0.5 Å for Zn", "hse06_gap_eV": 0.88, "r2scan_rvv10_gap_without_spin_orbit_coupling_eV": 0.49, "spin_orbit_coupling_included": true, "bare_ionisation_energy_eV": 4.61, "bare_electron_affinity_eV": 3.73}, "film": {"formula": "PbTiO3", "space_group": "P4mm", "lattice_lengths_A": [3.895, 3.895, 4.133], "face": "(100)", "cells_in_the_ending": 1, "outer_planes_before_relaxing": "TiO₂, PbO at 1.9 Å", "on_the_relaxed_bare_face": "each element's outermost atom lies at a depth of 0.0 Å for O, 0.2 Å for Ti and 1.8 Å for Pb", "note": "The lattice lengths are the unstrained crystal's, and the bare levels the strained film's.", "hse06_gap_eV": 2.86, "r2scan_rvv10_gap_without_spin_orbit_coupling_eV": 2.0, "spin_orbit_coupling_included": true, "bare_ionisation_energy_eV": 6.26, "bare_electron_affinity_eV": 3.4}, "fit": "4 cells of PbTiO₃(100) on 1 of ZnAs₂(100), with [010] along [010], in 61.0 Å² and 172 atoms; the film is strained by −1.8% and −3.5% in the plane and +2.3% along its normal", "values": {"valence_offset_eV": -2.01, "conduction_offset_eV": -0.03, "work_of_separation_J_per_m2": 0.6, "shortest_distance_across_A": 2.04, "interface_dipole_eV": -0.35, "alignment": "between types I and II, as the two conduction edges are nearly level"}, "standard_errors": {}, "definitions": {"valence_offset_eV": "The film's valence edge less the substrate's.", "conduction_offset_eV": "The film's conduction edge less the substrate's.", "work_of_separation_J_per_m2": "The energy to part the interface into two relaxed slabs, with the film still strained.", "shortest_distance_across_A": "The shortest distance between an atom of the substrate and one of the film.", "interface_dipole_eV": "How far joining raises the film's levels against the substrate's, from where a common vacuum level puts them."}, "search": ["the learned potential PET-MAD, with D3's dispersion, relaxed 32 placings of 2 pairs of endings, and has a work of separation of 0.56 J/m² for this one", "ZnAs₂ ends, before relaxing and in one cell of its face, in Zn₂As₂, As₄ at 1.3 Å, Zn₂As₂ at 2.8 Å", "PbTiO₃ ends, before relaxing and in one cell of its face, in TiO₂, PbO at 1.9 Å"], "other_endings": ["in the same DFT with PbTiO₃ ending in PbO, TiO₂ at 1.9 Å, which ranks 0.19 J/m² behind: valence offset −1.80 eV, conduction offset +0.18 eV, dipole −1.30 eV and work of separation 0.40 J/m², with a bare ionisation energy of 5.11 eV for PbTiO₃ and O–Zn nearest across (its joined cell's furthest atom, of O, moved 0.62 Å)"], "bonding": "shortest distance across 2.04 Å (O–Zn, the film's atom first); contacts within 1.17 times their covalent radii and 0.7 Å of both atoms' shortest: O–Zn 3.3 per nm² at 2.04 Å, Ti–As 3.3 per nm² at 2.72 Å", "structure": {"cell_A": [[7.651, 0.0, 0.0], [0.0, 7.978, 0.0], [0.0, 0.0, 60.48]], "symbols": "Zn Zn As As As As As As Zn Zn As As As As Zn Zn As As As As As As Zn Zn Zn Zn As As As As As As Zn Zn As As As As Zn Zn As As As As As As Zn Zn Zn Zn As As As As As As Zn Zn As As As As Zn Zn As As As As As As Zn Zn Pb O Ti O O Pb O Ti O O Pb O Ti O O Pb O Ti O O Pb O Ti O O Pb O Ti O O Pb O Ti O O Pb O Ti O O Pb O Ti O O Pb O Ti O O Pb O Ti O O Pb O Ti O O Pb O Ti O O Pb O Ti O O Pb O Ti O O Pb O Ti O O Pb O Ti O O Pb O Ti O O Pb O Ti O O Pb O Ti O O", "substrate_atoms": 72, "positions_from_the_learned_potential_A": [[4.9, 4.98, 8.18], [6.58, 0.99, 8.18], [4.22, 0.97, 7.63], [7.25, 4.96, 7.64], [3.85, 2.94, 9.06], [7.62, 6.94, 9.06], [3.89, 7.01, 9.12], [7.59, 3.02, 9.11], [1.9, 6.97, 10.52], [1.92, 2.98, 10.52], [5.69, 3.0, 10.67], [5.79, 6.99, 10.68], [1.95, 4.98, 11.86], [1.87, 0.99, 11.86], [5.75, 1.01, 12.03], [5.72, 4.99, 12.03], [3.74, 1.01, 13.42], [0.09, 5.0, 13.42], [3.77, 4.97, 13.46], [0.06, 0.98, 13.46], [3.25, 6.99, 14.75], [0.57, 3.0, 14.75], [3.05, 2.98, 14.78], [0.77, 6.97, 14.78], [4.6, 6.98, 16.78], [6.88, 2.99, 16.78], [4.4, 2.98, 16.81], [7.08, 6.96, 16.81], [3.88, 4.99, 18.1], [7.59, 1.01, 18.1], [3.91, 0.97, 18.14], [7.57, 4.96, 18.14], [1.91, 0.99, 19.57], [1.92, 4.98, 19.57], [5.7, 4.98, 19.69], [5.77, 0.99, 19.69], [1.95, 6.98, 20.91], [1.88, 2.99, 20.91], [5.74, 2.99, 21.04], [5.73, 6.98, 21.04], [3.74, 3.01, 22.46], [0.09, 7.0, 22.46], [3.77, 6.97, 22.5], [0.06, 2.98, 22.5], [3.25, 1.01, 23.79], [0.57, 5.0, 23.79], [3.05, 4.98, 23.82], [0.77, 0.99, 23.82], [4.6, 1.0, 25.83], [6.88, 4.99, 25.83], [4.4, 4.97, 25.86], [7.08, 0.98, 25.86], [3.88, 6.99, 27.15], [7.59, 3.0, 27.15], [3.91, 2.97, 27.19], [7.57, 6.96, 27.19], [1.91, 2.97, 28.59], [1.91, 6.96, 28.59], [5.71, 6.99, 28.75], [5.77, 3.0, 28.75], [2.19, 0.97, 29.91], [1.63, 4.96, 29.9], [5.72, 5.0, 30.09], [5.76, 1.01, 30.09], [3.61, 5.0, 31.27], [0.22, 1.01, 31.27], [3.91, 0.97, 31.69], [7.56, 4.96, 31.69], [3.26, 3.13, 32.72], [0.56, 7.12, 32.72], [2.96, 6.74, 32.86], [0.86, 2.75, 32.87], [1.92, 6.73, 52.85], [3.82, 4.16, 52.84], [3.82, 4.45, 50.96], [3.82, 6.23, 50.94], [1.91, 4.13, 50.94], [1.91, 6.57, 48.9], [3.82, 4.18, 48.92], [3.82, 4.44, 46.95], [3.82, 6.21, 46.95], [1.91, 4.14, 46.95], [1.91, 6.58, 44.96], [3.82, 4.18, 44.96], [3.82, 4.44, 42.96], [3.82, 6.21, 42.96], [1.91, 4.14, 42.96], [1.91, 6.58, 40.97], [3.82, 4.18, 40.97], [3.81, 4.46, 39.0], [3.83, 6.23, 39.05], [1.91, 4.18, 38.98], [1.87, 6.48, 36.87], [3.87, 4.35, 36.97], [3.89, 4.42, 35.04], [3.75, 6.24, 34.65], [1.87, 4.26, 35.12], [1.92, 2.74, 52.85], [3.82, 0.17, 52.84], [3.82, 0.46, 50.96], [3.82, 2.24, 50.94], [1.91, 0.14, 50.94], [1.91, 2.58, 48.9], [3.82, 0.19, 48.92], [3.82, 0.45, 46.95], [3.82, 2.22, 46.95], [1.91, 0.16, 46.95], [1.91, 2.59, 44.96], [3.82, 0.19, 44.96], [3.82, 0.45, 42.96], [3.82, 2.22, 42.96], [1.91, 0.16, 42.96], [1.91, 2.59, 40.97], [3.82, 0.19, 40.97], [3.81, 0.42, 39.03], [3.84, 2.22, 38.9], [1.91, 0.19, 38.98], [1.94, 2.49, 36.86], [3.89, 0.1, 37.03], [3.84, 0.43, 35.22], [3.83, 2.23, 35.32], [1.95, 0.26, 35.12], [5.74, 6.73, 52.85], [7.64, 4.16, 52.84], [7.65, 4.45, 50.96], [7.64, 6.23, 50.94], [5.73, 4.13, 50.94], [5.74, 6.57, 48.9], [7.65, 4.18, 48.92], [7.65, 4.44, 46.95], [7.65, 6.21, 46.95], [5.73, 4.14, 46.95], [5.73, 6.58, 44.96], [7.65, 4.18, 44.96], [7.65, 4.44, 42.96], [7.65, 6.21, 42.96], [5.73, 4.14, 42.96], [5.73, 6.58, 40.97], [7.65, 4.18, 40.97], [0.0, 4.4, 39.03], [7.63, 6.21, 38.9], [5.73, 4.17, 39.01], [5.8, 6.48, 37.08], [7.58, 4.09, 37.03], [7.62, 4.42, 35.22], [7.63, 6.22, 35.32], [5.74, 4.24, 34.94], [5.74, 2.74, 52.85], [7.64, 0.17, 52.84], [7.65, 0.46, 50.96], [7.64, 2.24, 50.94], [5.73, 0.14, 50.94], [5.74, 2.58, 48.9], [7.65, 0.19, 48.92], [7.65, 0.45, 46.95], [7.65, 2.22, 46.95], [5.73, 0.16, 46.95], [5.73, 2.59, 44.96], [7.65, 0.19, 44.96], [7.65, 0.45, 42.96], [7.65, 2.22, 42.96], [5.73, 0.16, 42.96], [5.73, 2.59, 40.97], [7.65, 0.19, 40.97], [0.0, 0.47, 39.0], [7.64, 2.25, 39.05], [5.74, 0.18, 39.01], [5.65, 2.49, 37.05], [7.6, 0.36, 36.97], [7.56, 0.42, 35.05], [0.08, 2.25, 34.66], [5.73, 0.26, 34.92]], "relaxed_positions_A": [[4.9, 4.98, 8.18], [6.58, 0.99, 8.18], [4.22, 0.97, 7.63], [7.25, 4.96, 7.64], [3.85, 2.94, 9.06], [7.62, 6.94, 9.06], [3.89, 7.01, 9.12], [7.59, 3.02, 9.11], [1.9, 6.97, 10.52], [1.92, 2.98, 10.52], [5.69, 3.0, 10.67], [5.79, 6.99, 10.68], [1.95, 4.98, 11.86], [1.87, 0.99, 11.86], [5.75, 1.01, 12.03], [5.72, 4.99, 12.03], [3.74, 1.01, 13.42], [0.09, 5.0, 13.42], [3.77, 4.97, 13.46], [0.06, 0.98, 13.46], [3.25, 6.99, 14.75], [0.57, 3.0, 14.75], [3.05, 2.98, 14.78], [0.77, 6.97, 14.78], [4.6, 6.98, 16.78], [6.88, 2.99, 16.78], [4.4, 2.98, 16.81], [7.08, 6.96, 16.81], [3.88, 4.99, 18.1], [7.59, 1.01, 18.1], [3.91, 0.97, 18.14], [7.57, 4.96, 18.14], [1.91, 0.99, 19.57], [1.92, 4.98, 19.57], [5.7, 4.98, 19.69], [5.77, 0.99, 19.69], [1.95, 6.98, 20.91], [1.88, 2.99, 20.91], [5.74, 2.99, 21.04], [5.73, 6.98, 21.04], [3.74, 3.01, 22.46], [0.09, 7.0, 22.46], [3.77, 6.97, 22.5], [0.06, 2.98, 22.5], [3.25, 1.01, 23.79], [0.57, 5.0, 23.79], [3.05, 4.98, 23.82], [0.77, 0.99, 23.82], [4.6, 1.0, 25.83], [6.88, 4.99, 25.83], [4.4, 4.97, 25.86], [7.08, 0.98, 25.86], [3.88, 6.99, 27.15], [7.59, 3.0, 27.15], [3.91, 2.97, 27.19], [7.57, 6.96, 27.19], [1.92, 2.98, 28.63], [1.91, 6.97, 28.63], [5.71, 6.99, 28.73], [5.77, 3.0, 28.73], [2.2, 0.99, 29.97], [1.63, 4.98, 29.97], [5.74, 4.99, 30.07], [5.74, 1.01, 30.07], [3.64, 5.01, 31.3], [0.19, 1.02, 31.3], [3.92, 0.98, 31.74], [7.56, 4.97, 31.74], [3.27, 3.15, 32.75], [0.56, 7.14, 32.75], [2.99, 6.77, 32.87], [0.83, 2.78, 32.87], [1.92, 6.72, 52.88], [3.82, 4.15, 52.87], [3.82, 4.44, 50.99], [3.82, 6.22, 50.98], [1.91, 4.12, 50.97], [1.91, 6.57, 48.94], [3.82, 4.17, 48.95], [3.82, 4.43, 46.98], [3.82, 6.2, 46.98], [1.91, 4.14, 46.98], [1.91, 6.57, 44.99], [3.82, 4.17, 44.99], [3.82, 4.43, 42.99], [3.82, 6.2, 43.0], [1.91, 4.14, 42.99], [1.91, 6.57, 41.0], [3.82, 4.17, 41.0], [3.81, 4.45, 39.01], [3.83, 6.23, 39.08], [1.91, 4.18, 39.02], [1.88, 6.46, 36.88], [3.87, 4.34, 37.01], [3.89, 4.42, 35.07], [3.74, 6.26, 34.69], [1.88, 4.27, 35.16], [1.92, 2.73, 52.88], [3.82, 0.16, 52.87], [3.82, 0.45, 50.99], [3.82, 2.23, 50.98], [1.91, 0.13, 50.97], [1.91, 2.58, 48.94], [3.82, 0.18, 48.95], [3.82, 0.45, 46.98], [3.82, 2.21, 46.98], [1.91, 0.15, 46.98], [1.91, 2.58, 44.99], [3.82, 0.18, 44.99], [3.82, 0.45, 42.99], [3.82, 2.21, 43.0], [1.91, 0.15, 42.99], [1.91, 2.58, 41.0], [3.82, 0.18, 41.0], [3.81, 0.42, 39.05], [3.83, 2.22, 38.93], [1.91, 0.19, 39.02], [1.93, 2.47, 36.88], [3.9, 0.11, 37.05], [3.83, 0.43, 35.23], [3.83, 2.23, 35.34], [1.94, 0.28, 35.17], [5.74, 6.72, 52.88], [7.64, 4.15, 52.87], [7.65, 4.44, 50.99], [7.64, 6.22, 50.98], [5.73, 4.12, 50.97], [5.74, 6.57, 48.94], [7.65, 4.17, 48.95], [7.65, 4.43, 46.98], [7.65, 6.2, 46.98], [5.74, 4.14, 46.98], [5.73, 6.57, 44.99], [7.65, 4.17, 44.99], [7.65, 4.43, 42.99], [7.65, 6.2, 43.0], [5.74, 4.14, 42.99], [5.73, 6.57, 41.0], [7.65, 4.17, 41.0], [0.0, 4.4, 39.05], [7.63, 6.21, 38.93], [5.73, 4.17, 39.04], [5.8, 6.47, 37.06], [7.57, 4.1, 37.05], [7.63, 4.42, 35.23], [7.63, 6.22, 35.34], [5.73, 4.25, 34.98], [5.74, 2.73, 52.88], [7.64, 0.16, 52.87], [7.65, 0.45, 50.99], [7.64, 2.23, 50.98], [5.73, 0.13, 50.97], [5.74, 2.58, 48.94], [7.65, 0.18, 48.95], [7.65, 0.45, 46.98], [7.65, 2.21, 46.98], [5.74, 0.15, 46.98], [5.73, 2.58, 44.99], [7.65, 0.18, 44.99], [7.65, 0.45, 42.99], [7.65, 2.21, 43.0], [5.74, 0.15, 42.99], [5.73, 2.58, 41.0], [7.65, 0.18, 41.0], [0.0, 0.46, 39.01], [7.64, 2.24, 39.08], [5.74, 0.18, 39.04], [5.66, 2.48, 37.05], [7.6, 0.35, 37.01], [7.57, 0.43, 35.07], [0.09, 2.27, 34.69], [5.74, 0.26, 34.98]], "largest_force_eV_per_A": 0.015}, "run_times": ["structure search with the learned potential PET-MAD and D3 (172 atoms): 401 s on 16 vCPUs (Intel Xeon).", "r²SCAN+rVV10 potentials and edges of a bulk crystal in our DFT code, 2 runs (5 to 24 atoms): 4 to 14 s each on 16 vCPUs (AMD EPYC).", "HSE06 band edges of a bulk crystal in our DFT code (24 atoms): 10 s on 60 vCPUs (AMD EPYC).", "HSE06 band edges of a bulk crystal in our DFT code (5 atoms): 10 s on 16 vCPUs (AMD EPYC).", "r²SCAN+rVV10 relaxation of a slab in our DFT code, 5 runs (72 to 172 atoms): 57 to 942 s each on 16 vCPUs (AMD EPYC, Intel Xeon).", "r²SCAN+rVV10 single point of a slab in our DFT code, 5 runs (72 to 172 atoms): 141 to 1,087 s each on 16 vCPUs (Intel Xeon)."]}